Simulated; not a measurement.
{"formula": "Zr5NiAs3", "space_group": "P6_3/mcm", "property": "Bader charges", "method": {"name": "r²SCAN, with Bader's analysis of the density", "program": "our DFT code", "known_error": "In our tests on over 100 crystals, our DFT code's and VASP's mean charges of an element differed by 0.01 e in the median, and by about 0.3 e at most, in perchlorates, where our DFT code's match a calculation with all the electrons."}, "notes": ["Sites are numbered by element in the order of the structure's list, and are given only where an element's atoms differ by 0.05 e or more.", "A Bader charge is not an oxidation state: in a salt it's usually smaller, and in an alloy it also counts how the atoms share the space.", "Our own script averages the atoms' charges, and gives any maximum of the density on a bond between two like atoms of a non-metal or metalloid to those atoms.", "Electrons between the atoms, as in an electride, count as an atom's unless the density has a maximum there."], "values": {"mean_charges_e": {"Zr": 1.25, "Ni": -1.25, "As": -1.67}, "charges_of_unlike_sites_e": {"Zr1": 0.99, "Zr2": 1.42}, "mean_basin_volumes_Å3": {"Zr": 15.1, "Ni": 16.7, "As": 23.7}}, "structure": {"cell": {"a": 8.215, "c": 5.585}, "sites": [["Zr", "4d", "1/3", "2/3", 0], ["Zr", "6g", 0.2649, 0, 0.25], ["Ni", "2b", 0, 0, 0], ["As", "6g", 0.6152, 0, 0.25]], "relaxed_in": "r²SCAN", "starting_structure": "a guess, made by putting other elements into another crystal's structure, and relaxing or resizing it with learned potentials"}, "ground_state": {"method": "r²SCAN", "program": "our DFT code", "energy_above_hull_meV_per_atom": 82, "magnetic_order": "none"}, "run_times": {"this_property": ["Our DFT code, r²SCAN single point with Bader charges (18 atoms, 324 k-points): 1.7 min on 4 vCPUs (Intel Xeon)."]}}